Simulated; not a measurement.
{"formula": "BaTi3Bi4", "space_group": "Fmmm", "property": "orbital make-up of the electronic states", "method": {"name": "r²SCAN+rVV10, with Löwdin's projections of the states", "program": "our DFT code", "known_error": "In our tests on 61 crystals, our DFT code and VASP agreed within 0.05 eV on a centre and 1 point on a share nine times in ten, but another choice of orbitals often changes a share by 10 to 60% of itself, and typically moves a centre by 0.1 eV, or by 0.3 for an early metal's d and 0.7 for a metal's p."}, "notes": ["Our DFT code projects the states on free atoms' orbitals, made orthogonal by Löwdin's method, and our own script averages over energy, so counts and shares are approximate.", "A shell's centre is the mean energy of the middle 80% of its filled states, over all its element's atoms, and its marks are the means around their 10% and 90% points. Its count includes its share of the bonds, so a formally empty shell has one too.", "Energies are from the Fermi level, and states are counted down to −17 eV. A shell may have gaps between its marks, so its centre is a mean and needn't be a level. Weight in a distant band can pull a mark far out, and the centre too.", "Densities of states are of both spins, and are converged to about 5%, except beside narrow peaks and in dips. Those at the Fermi level are averaged over about 0.1 eV, so beside a steep edge they take in its tail.", "The rest of the states lies in shells that aren't named, such as most elements' outer s, or in no orbital, as between the atoms. Most metals' empty p shells aren't projected on, so their neighbours' counts and shares take in part of that weight.", "The empty d shell of Ba is projected on for the shares, and not for the counts.", "The d shell of Ba is wide enough to take in part of the neighbours' states, so its weight at the Fermi level can be too high.", "These states are calculated without spin–orbit coupling, which would split Ba 5p and Bi 6p."], "values": {"filled_shells": {"Ba 5p": {"electrons_per_atom": 6.0, "centre_eV": -14.0, "lower_mark_eV": -14.3, "upper_mark_eV": -13.2}, "Ti 3d": {"electrons_per_atom": 3.0, "centre_eV": -1.32, "lower_mark_eV": -4.1, "upper_mark_eV": -0.3}, "Bi 6s": {"electrons_per_atom": 1.8, "centre_eV": -10.95, "lower_mark_eV": -12.2, "upper_mark_eV": -8.3}, "Bi 6p": {"electrons_per_atom": 3.8, "centre_eV": -2.64, "lower_mark_eV": -4.9, "upper_mark_eV": -0.8}}, "states_at_the_fermi_level_per_eV_per_atom": 0.34, "mean_states_per_eV_per_atom_in_ranges_from_the_fermi_level": {"−1.5 to 0 eV": 0.79, "−0.3 to 0 eV": 0.49, "0 to 0.3 eV": 0.27, "0 to 1.5 eV": 0.73}, "shares_at_the_fermi_level_percent": {"Ti 3d": 74, "Bi 6p": 18, "Ba 5d": 4, "Bi 6s": 1, "the rest": 4}, "states_at_the_fermi_level_per_eV_per_atom_of_its_element": {"Ba 5d": 0.1, "Ti 3d": 0.66, "Bi 6s": 0.004, "Bi 6p": 0.12}}, "structure": {"cell": {"a": 6.041, "b": 10.419, "c": 26.507}, "sites": [["Ba", "8i", 0, 0, 0.1981], ["Ti", "8i", 0, 0, 0.4142], ["Ti", "16j", 0.25, 0.25, 0.087], ["Bi", "8h", 0, 0.3319, 0], ["Bi", "8i", 0, 0, 0.0652], ["Bi", "16m", 0, 0.165, 0.3273]], "relaxed_in": "r²SCAN+rVV10", "starting_structure": "a guess, made by putting other elements into another crystal's structure, and relaxing or resizing it with learned potentials"}, "ground_state": {"method": "r²SCAN+rVV10", "program": "our DFT code", "energy_above_hull_meV_per_atom": 0, "magnetic_order": "none"}, "notes_on_the_results": {"notes": ["Within 1.5 eV of the Fermi level the density of states, per eV and atom and averaged over about 0.1 eV, is highest (1.49) at +1.35 eV. Within 1.5 eV of the Fermi level it is lowest (0.20) at +0.30 eV."]}, "run_times": {"this_property": ["Our DFT code, r²SCAN+rVV10 single point with density of states, 2 runs (16 atoms, 7×7×7 k-mesh, 13×13×13 k-mesh for the density of states): 2.0 to 2.2 min each on 16 vCPUs (AMD EPYC).", "Of these, the runs added for the analysis of the shells (methods run: r²SCAN+rVV10) used 33 vCPU-minutes.", "Of these, the runs added for the analysis of the Fermi level (methods run: r²SCAN+rVV10) used 36 vCPU-minutes.", "A calculation may also rest on runs that weren't added for it."]}}